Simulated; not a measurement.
{"series": "On metals with an adatom, a metal atom takes 1 HCOO", "what_changes": "the surface", "about": "These values are gathered from the members' own records, and the series may have further members that aren't given here. A pair of members is compared in the methods that have both. The methods disagree on it if two put it in opposite orders, each by more than any stated margin, and it's otherwise too close to tell if one is within that margin. Signs are counted likewise. A percentage is null where the mean size is within the margin. Agreement between methods doesn't show that they're right.", "quantities": [{"quantity": "the energy to take up the last ligand from its acid, in eV", "methods_and_checks": ["A model of a step in thermal atomic layer etching. Materials and reagents are varied systematically, so this pair needn't be a known or workable etch. Each value is the energy of its equation's right side less the left, so a large positive one is a very unfavourable step. What isn't in square brackets is a gas. Each gas is the one written molecule, though some would condense or form dimers, as those of Al and Ga do strongly. Plane-wave PAW DFT, with no zero-point terms. Learned potentials proposed the structures, r²SCAN+rVV10 converged them, and any other method is a single point on those. RPBE has no dispersion term, so can put a state that dispersion binds, as it does a large adsorbed molecule, far too high. This sort of step hasn't been checked against measurements on surfaces."], "members": [{"member": "Co(0001) with an adatom", "note": "[surface] + HCOOH → [Co with 1 HCOO] + 0.5 H₂. By a learned potential, the surface with 1 HCOO on its Co atom is metastable by about 0.7 eV.", "r²SCAN+rVV10": -1.76, "rev-vdW-DF2": -1.28, "RPBE": -0.72}, {"member": "Cu(111) with an adatom", "note": "[surface] + HCOOH → [Cu with 1 HCOO] + 0.5 H₂.", "r²SCAN+rVV10": -1.22, "rev-vdW-DF2": -0.89, "RPBE": -0.33}, {"member": "Ir(111) with an adatom", "note": "[surface] + HCOOH → [Ir with 1 HCOO] + 0.5 H₂.", "r²SCAN+rVV10": -1.71, "rev-vdW-DF2": -1.41, "RPBE": -0.68}, {"member": "Mo(110) with an adatom", "note": "[surface] + HCOOH → [Mo with 1 HCOO] + 0.5 H₂. A ligand's carbon atoms bond to the terrace.", "r²SCAN+rVV10": -2.4, "rev-vdW-DF2": -2.14, "RPBE": -1.23}, {"member": "Ni(111) with an adatom", "note": "[surface] + HCOOH → [Ni with 1 HCOO] + 0.5 H₂.", "r²SCAN+rVV10": -1.72, "rev-vdW-DF2": -1.27, "RPBE": -0.67}, {"member": "Rh(111) with an adatom", "note": "[surface] + HCOOH → [Rh with 1 HCOO] + 0.5 H₂. Its own record lists a doubt.", "r²SCAN+rVV10": -1.41, "rev-vdW-DF2": -1.24, "RPBE": -0.55}, {"member": "Ru(0001) with an adatom", "note": "[surface] + HCOOH → [Ru with 1 HCOO] + 0.5 H₂. Its own record lists a doubt.", "r²SCAN+rVV10": -1.56, "rev-vdW-DF2": -1.38, "RPBE": -0.7}], "agreement": {"margin": 0.03, "rev-vdW-DF2 against r²SCAN+rVV10": {"on_each_member's_sign": {"agree": 7, "disagree": 0}, "on_each_pair's_order": {"agree": 14, "disagree": 3, "too_close_to_tell": 4}, "mean_difference": 0.31, "mean_absolute_difference_as_percent_of_the_mean_size": 18.4, "mean_absolute_difference_in_changes_between_members_as_percent_of_their_mean_size": 35.0}, "RPBE against r²SCAN+rVV10": {"on_each_member's_sign": {"agree": 7, "disagree": 0}, "on_each_pair's_order": {"agree": 17, "disagree": 0, "too_close_to_tell": 4}, "mean_difference": 0.986, "mean_absolute_difference_as_percent_of_the_mean_size": 58.6, "mean_absolute_difference_in_changes_between_members_as_percent_of_their_mean_size": 33.2}}}, {"quantity": "the energy for the atom to leave with its ligands, in eV", "methods_and_checks": ["A model of a step in thermal atomic layer etching. Materials and reagents are varied systematically, so this pair needn't be a known or workable etch. Each value is the energy of its equation's right side less the left, so a large positive one is a very unfavourable step. What isn't in square brackets is a gas. Each gas is the one written molecule, though some would condense or form dimers, as those of Al and Ga do strongly. Plane-wave PAW DFT, with no zero-point terms. Learned potentials proposed the structures, r²SCAN+rVV10 converged them, and any other method is a single point on those. RPBE has no dispersion term, so can put a state that dispersion binds, as it does a large adsorbed molecule, far too high. This sort of step hasn't been checked against measurements on surfaces."], "members": [{"member": "Co(0001) with an adatom", "note": "[Co with 1 HCOO] → [flat surface] + Co(HCOO). By a learned potential, the surface with 1 HCOO on its Co atom is metastable by about 0.7 eV.", "r²SCAN+rVV10": 4.51, "rev-vdW-DF2": 4.12, "RPBE": 3.2}, {"member": "Cu(111) with an adatom", "note": "[Cu with 1 HCOO] → [flat surface] + Cu(HCOO).", "r²SCAN+rVV10": 3.41, "rev-vdW-DF2": 2.84, "RPBE": 1.98}, {"member": "Ir(111) with an adatom", "note": "[Ir with 1 HCOO] → [flat surface] + Ir(HCOO). In r²SCAN+rVV10 another spin of Ir(HCOO) lies within 0.3 eV, which the other methods didn't calculate and may prefer.", "r²SCAN+rVV10": 6.4, "rev-vdW-DF2": 6.26, "RPBE": 4.89}, {"member": "Mo(110) with an adatom", "note": "[Mo with 1 HCOO] → [flat surface] + Mo(HCOO). A ligand's carbon atoms bond to the terrace.", "r²SCAN+rVV10": 6.4, "rev-vdW-DF2": 6.86, "RPBE": 5.19}, {"member": "Ni(111) with an adatom", "note": "[Ni with 1 HCOO] → [flat surface] + Ni(HCOO).", "r²SCAN+rVV10": 3.75, "rev-vdW-DF2": 3.5, "RPBE": 2.53}, {"member": "Rh(111) with an adatom", "note": "[Rh with 1 HCOO] → [flat surface] + Rh(HCOO). Its own record lists a doubt.", "r²SCAN+rVV10": 4.47, "rev-vdW-DF2": 4.55, "RPBE": 3.31}, {"member": "Ru(0001) with an adatom", "note": "[Ru with 1 HCOO] → [flat surface] + Ru(HCOO). Its own record lists a doubt.", "r²SCAN+rVV10": 5.45, "rev-vdW-DF2": 5.69, "RPBE": 4.22}], "agreement": {"margin": 0.03, "all methods but RPBE": {"on_each_member's_sign": {"agree": 7, "disagree": 0}, "on_each_pair's_order": {"agree": 19, "disagree": 1, "too_close_to_tell": 1}}, "all methods": {"on_each_member's_sign": {"agree": 7, "disagree": 0}, "on_each_pair's_order": {"agree": 19, "disagree": 1, "too_close_to_tell": 1}}, "rev-vdW-DF2 against r²SCAN+rVV10": {"on_each_member's_sign": {"agree": 7, "disagree": 0}, "on_each_pair's_order": {"agree": 19, "disagree": 1, "too_close_to_tell": 1}, "mean_difference": -0.0814, "mean_absolute_difference_as_percent_of_the_mean_size": 6.2, "mean_absolute_difference_in_changes_between_members_as_percent_of_their_mean_size": 30.7}, "RPBE against r²SCAN+rVV10": {"on_each_member's_sign": {"agree": 7, "disagree": 0}, "on_each_pair's_order": {"agree": 19, "disagree": 1, "too_close_to_tell": 1}, "mean_difference": -1.3, "mean_absolute_difference_as_percent_of_the_mean_size": 26.4, "mean_absolute_difference_in_changes_between_members_as_percent_of_their_mean_size": 10.4}}}, {"quantity": "the energy of the whole removal from this site, in eV", "methods_and_checks": ["A model of a step in thermal atomic layer etching. Materials and reagents are varied systematically, so this pair needn't be a known or workable etch. Each value is the energy of its equation's right side less the left, so a large positive one is a very unfavourable step. What isn't in square brackets is a gas. Each gas is the one written molecule, though some would condense or form dimers, as those of Al and Ga do strongly. Plane-wave PAW DFT, with no zero-point terms. Learned potentials proposed the structures, r²SCAN+rVV10 converged them, and any other method is a single point on those. RPBE has no dispersion term, so can put a state that dispersion binds, as it does a large adsorbed molecule, far too high. This sort of step hasn't been checked against measurements on surfaces."], "members": [{"member": "Co(0001) with an adatom", "note": "[surface] + HCOOH → [flat surface] + Co(HCOO) + 0.5 H₂.", "r²SCAN+rVV10": 2.75, "rev-vdW-DF2": 2.84, "RPBE": 2.49}, {"member": "Cu(111) with an adatom", "note": "[surface] + HCOOH → [flat surface] + Cu(HCOO) + 0.5 H₂.", "r²SCAN+rVV10": 2.19, "rev-vdW-DF2": 1.95, "RPBE": 1.65}, {"member": "Ir(111) with an adatom", "note": "[surface] + HCOOH → [flat surface] + Ir(HCOO) + 0.5 H₂. In r²SCAN+rVV10 another spin of Ir(HCOO) lies within 0.3 eV, which the other methods didn't calculate and may prefer.", "r²SCAN+rVV10": 4.69, "rev-vdW-DF2": 4.86, "RPBE": 4.22}, {"member": "Mo(110) with an adatom", "note": "[surface] + HCOOH → [flat surface] + Mo(HCOO) + 0.5 H₂.", "r²SCAN+rVV10": 4.01, "rev-vdW-DF2": 4.73, "RPBE": 3.96}, {"member": "Ni(111) with an adatom", "note": "[surface] + HCOOH → [flat surface] + Ni(HCOO) + 0.5 H₂.", "r²SCAN+rVV10": 2.03, "rev-vdW-DF2": 2.23, "RPBE": 1.86}, {"member": "Rh(111) with an adatom", "note": "[surface] + HCOOH → [flat surface] + Rh(HCOO) + 0.5 H₂. Its own record lists a doubt.", "r²SCAN+rVV10": 3.07, "rev-vdW-DF2": 3.31, "RPBE": 2.76}, {"member": "Ru(0001) with an adatom", "note": "[surface] + HCOOH → [flat surface] + Ru(HCOO) + 0.5 H₂. Its own record lists a doubt.", "r²SCAN+rVV10": 3.88, "rev-vdW-DF2": 4.31, "RPBE": 3.52}], "agreement": {"margin": 0.03, "all methods but RPBE": {"on_each_member's_sign": {"agree": 7, "disagree": 0}, "on_each_pair's_order": {"agree": 20, "disagree": 1}}, "all methods": {"on_each_member's_sign": {"agree": 7, "disagree": 0}, "on_each_pair's_order": {"agree": 20, "disagree": 1}}, "rev-vdW-DF2 against r²SCAN+rVV10": {"on_each_member's_sign": {"agree": 7, "disagree": 0}, "on_each_pair's_order": {"agree": 20, "disagree": 1}, "mean_difference": 0.23, "mean_absolute_difference_as_percent_of_the_mean_size": 9.2, "mean_absolute_difference_in_changes_between_members_as_percent_of_their_mean_size": 28.5}, "RPBE against r²SCAN+rVV10": {"on_each_member's_sign": {"agree": 7, "disagree": 0}, "on_each_pair's_order": {"agree": 20, "disagree": 1}, "mean_difference": -0.309, "mean_absolute_difference_as_percent_of_the_mean_size": 9.5, "mean_absolute_difference_in_changes_between_members_as_percent_of_their_mean_size": 17.0}}}, {"quantity": "the energy of the whole removal from the bulk crystal, in eV", "methods_and_checks": ["A model of a step in thermal atomic layer etching. Materials and reagents are varied systematically, so this pair needn't be a known or workable etch. Each value is the energy of its equation's right side less the left, so a large positive one is a very unfavourable step. What isn't in square brackets is a gas. Each gas is the one written molecule, though some would condense or form dimers, as those of Al and Ga do strongly. Plane-wave PAW DFT, with no zero-point terms. Learned potentials proposed the structures, r²SCAN+rVV10 converged them, and any other method is a single point on those. RPBE has no dispersion term, so can put a state that dispersion binds, as it does a large adsorbed molecule, far too high. This sort of step hasn't been checked against measurements on surfaces."], "members": [{"member": "Co(0001) with an adatom", "note": "[Co's share of the crystal] + HCOOH → Co(HCOO) + 0.5 H₂. It doesn't depend on the face.", "r²SCAN+rVV10": 3.6, "rev-vdW-DF2": 3.91, "RPBE": 3.33}, {"member": "Cu(111) with an adatom", "note": "[Cu's share of the crystal] + HCOOH → Cu(HCOO) + 0.5 H₂. It doesn't depend on the face.", "r²SCAN+rVV10": 3.16, "rev-vdW-DF2": 2.77, "RPBE": 2.37}, {"member": "Ir(111) with an adatom", "note": "[Ir's share of the crystal] + HCOOH → Ir(HCOO) + 0.5 H₂. In r²SCAN+rVV10 another spin of Ir(HCOO) lies within 0.3 eV, which the other methods didn't calculate and may prefer. It doesn't depend on the face.", "r²SCAN+rVV10": 6.83, "rev-vdW-DF2": 6.84, "RPBE": 6.01}, {"member": "Mo(110) with an adatom", "note": "[Mo's share of the crystal] + HCOOH → Mo(HCOO) + 0.5 H₂. It doesn't depend on the face.", "r²SCAN+rVV10": 4.94, "rev-vdW-DF2": 5.61, "RPBE": 4.73}, {"member": "Ni(111) with an adatom", "note": "[Ni's share of the crystal] + HCOOH → Ni(HCOO) + 0.5 H₂. It doesn't depend on the face.", "r²SCAN+rVV10": 3.34, "rev-vdW-DF2": 3.37, "RPBE": 2.86}, {"member": "Rh(111) with an adatom", "note": "[Rh's share of the crystal] + HCOOH → Rh(HCOO) + 0.5 H₂. It doesn't depend on the face. Its own record lists a doubt.", "r²SCAN+rVV10": 4.65, "rev-vdW-DF2": 4.93, "RPBE": 4.05}, {"member": "Ru(0001) with an adatom", "note": "[Ru's share of the crystal] + HCOOH → Ru(HCOO) + 0.5 H₂. It doesn't depend on the face. Its own record lists a doubt.", "r²SCAN+rVV10": 5.61, "rev-vdW-DF2": 6.04, "RPBE": 5.11}], "agreement": {"margin": 0.03, "all methods but RPBE": {"on_each_member's_sign": {"agree": 7, "disagree": 0}, "on_each_pair's_order": {"agree": 21, "disagree": 0}}, "all methods": {"on_each_member's_sign": {"agree": 7, "disagree": 0}, "on_each_pair's_order": {"agree": 21, "disagree": 0}}, "rev-vdW-DF2 against r²SCAN+rVV10": {"on_each_member's_sign": {"agree": 7, "disagree": 0}, "on_each_pair's_order": {"agree": 21, "disagree": 0}, "mean_difference": 0.191, "mean_absolute_difference_as_percent_of_the_mean_size": 6.6, "mean_absolute_difference_in_changes_between_members_as_percent_of_their_mean_size": 25.5}, "RPBE against r²SCAN+rVV10": {"on_each_member's_sign": {"agree": 7, "disagree": 0}, "on_each_pair's_order": {"agree": 21, "disagree": 0}, "mean_difference": -0.524, "mean_absolute_difference_as_percent_of_the_mean_size": 11.4, "mean_absolute_difference_in_changes_between_members_as_percent_of_their_mean_size": 17.7}}}]}